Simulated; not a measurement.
{"formula": "YAgAl4Ge2", "space_group": "R-3m", "property": "Bader charges", "method": {"name": "r²SCAN, with Bader's analysis of the density", "program": "our DFT code", "known_error": "In our tests on over 100 crystals, our DFT code's and VASP's mean charges of an element differed by 0.01 e in the median, and by about 0.3 e at most, in perchlorates, where our DFT code's match a calculation with all the electrons."}, "notes": ["A Bader charge is not an oxidation state: in a salt it's usually smaller, and in an alloy it also counts how the atoms share the space.", "Our own script averages the atoms' charges, and gives any maximum of the density on a bond between two like atoms of a non-metal or metalloid to those atoms.", "Electrons between the atoms, as in an electride, count as an atom's unless the density has a maximum there."], "values": {"mean_charges_e": {"Y": 1.68, "Ag": -3.36, "Al": 1.65, "Ge": -2.46}, "mean_basin_volumes_Å3": {"Y": 16.7, "Ag": 34.6, "Al": 9.5, "Ge": 34.8}}, "structure": {"cell": {"a": 4.21, "c": 31.04}, "sites": [["Y", "3a", 0, 0, 0], ["Ag", "3b", 0, 0, 0.5], ["Al", "6c", 0, 0, 0.1928], ["Al", "6c", 0, 0, 0.4166], ["Ge", "6c", 0, 0, 0.2776]], "relaxed_in": "r²SCAN", "starting_structure": "a guess, made by putting other elements into another crystal's structure, and relaxing or resizing it with learned potentials"}, "ground_state": {"method": "r²SCAN", "program": "our DFT code", "energy_above_hull_meV_per_atom": 0, "magnetic_order": "none"}, "run_times": {"this_property": ["Our DFT code, r²SCAN single point with Bader charges (8 atoms, 722 k-points): 16 s on 4 vCPUs (AMD EPYC)."]}}